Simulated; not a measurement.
{"formula": "GeSbTe3", "space_group": "R-3", "property": "Seebeck coefficient against doping and temperature", "of": {"carriers": "holes"}, "method": {"name": "Boltzmann equation at a constant relaxation time, on HSE06's bands with spin–orbit coupling, as our own script fitted them to its levels and r²SCAN's", "program": "The DFT code and BoltzTraP2 26.3.1", "known_error": "In our tests on 16 doped crystals with gaps under 1 eV in r²SCAN, it missed 66 measured coefficients by 20 μV/K in the median, and nine in ten by under 70."}, "notes": ["The undoped values hang on the gap, and the coefficient above all on the assumption that electrons and holes have the same relaxation time. At 300 K they hold only for a perfect crystal, since a real one's defects can outnumber so few carriers.", "Each mass is that of one parabolic band with as many holes and the same conductivity or Seebeck coefficient. Those are of the holes alone, and count the undoped crystal's own among them.", "The values without an axis are for grains of all orientations side by side.", "While one sign of carrier conducts, the coefficient depends on how the relaxation time changes with energy, and not on its length. The second set of values has scattering in proportion to the density of states, which in doped crystals missed measurements by more, nearly always falling short, and sometimes had the wrong sign.", "The highest power factor is sought among the dopings of 10¹⁷ to 10²¹ per cm³ that give the coefficient the carriers' own sign, and leave the Fermi level within 0.5 eV of the gap.", "Doping only moves the Fermi level in the static crystal's bands, which is crude at 10²¹ per cm³. Phonon drag and polarons are left out, and whether the crystal can be so doped or so heated isn't calculated.", "The remaining notes are on the crystal's structure and ground state.", "The ground state's two gaps alone don't show whether spin–orbit coupling has inverted the bands.", "Without spin–orbit coupling, a narrow gap in r²SCAN+rVV10 of a compound of Sb, Te, Hg or Tl can be too wide as well as too narrow.", "With spin–orbit coupling a gap in r²SCAN+rVV10 is usually too narrow, unless the bands are inverted, so it needn't be nearer the real one than the gap without."], "caution": "Some of these results are doubtful; see the notes after them.", "values": {"net_doping_per_cm3": [1e+18, 1e+19, 1e+20, 1e+21], "seebeck_coefficient_microvolt_per_K": {"300 K": [462, 280, 125, 26], "600 K": [241, 373, 192, 51], "900 K": [-53, 273, 234, 72]}, "seebeck_coefficient_with_scattering_by_density_of_states_microvolt_per_K": {"300 K": [318, 154, 86, 7], "600 K": [-297, 206, 139, 15], "900 K": [-208, -160, 155, 26]}, "seebeck_coefficient_by_axis_microvolt_per_K": {"a": {"300 K": [495, 310, 136, 28], "600 K": [168, 387, 202, 54], "900 K": [-104, 244, 242, 75]}, "c": {"300 K": [429, 247, 105, 22], "600 K": [412, 350, 172, 43], "900 K": [156, 342, 217, 63]}}, "conductivity_over_relaxation_time_1e18_per_ohm_m_s": {"300 K": [0.067, 0.65, 6.5, 54], "600 K": [0.11, 0.64, 6.3, 53], "900 K": [0.61, 0.8, 6.1, 49]}, "conductivity_over_relaxation_time_by_axis_1e18_per_ohm_m_s": {"a": {"300 K": [0.051, 0.52, 6.2, 59], "600 K": [0.11, 0.6, 6.3, 58], "900 K": [0.74, 0.84, 6.2, 54]}, "c": {"300 K": [0.099, 0.92, 7.1, 44], "600 K": [0.096, 0.72, 6.5, 43], "900 K": [0.36, 0.72, 5.8, 40]}}, "undoped_seebeck_coefficient_microvolt_per_K": {"300 K": -364, "600 K": -161, "900 K": -102}, "undoped_seebeck_coefficient_with_scattering_by_density_of_states_microvolt_per_K": {"300 K": -582, "600 K": -295, "900 K": -201}, "undoped_seebeck_coefficient_by_axis_microvolt_per_K": {"a": {"300 K": -475, "600 K": -218, "900 K": -147}, "c": {"300 K": 59, "600 K": 100, "900 K": 100}}, "undoped_conductivity_over_relaxation_time_1e18_per_ohm_m_s": {"300 K": 0.0014, "600 K": 0.12, "900 K": 0.64}, "undoped_conductivity_over_relaxation_time_by_axis_1e18_per_ohm_m_s": {"a": {"300 K": 0.0016, "600 K": 0.14, "900 K": 0.79}, "c": {"300 K": 0.00085, "600 K": 0.062, "900 K": 0.35}}, "undoped_carriers_of_each_sign_per_cm3": {"300 K": 3900000000000000.0, "600 K": 4.1e+17, "900 K": 3e+18}, "fermi_level_below_the_valence_band_top_eV": {"300 K": [-0.05, 0.01, 0.1, 0.39], "600 K": [-0.18, -0.07, 0.08, 0.38], "900 K": [-0.25, -0.16, 0.03, 0.36]}, "conductivity_mass_in_electron_masses": {"300 K": [0.42, 0.43, 0.44, 0.52], "600 K": [0.44, 0.44, 0.44, 0.54], "900 K": [0.46, 0.46, 0.47, 0.57]}, "seebeck_mass_in_electron_masses": {"300 K": [0.79, 0.87, 1.0, 0.88], "600 K": [0.95, 0.95, 0.96, 0.86], "900 K": [0.94, 0.94, 0.93, 0.83]}, "highest_power_factor_over_relaxation_time_1e10_W_per_m_K2_s": {"300 K": 10, "600 K": 25, "900 K": 39}, "doping_at_that_power_factor_per_cm3": {"300 K": 9e+19, "600 K": 2e+20, "900 K": 3e+20}, "seebeck_coefficient_at_that_power_factor_microvolt_per_K": {"300 K": 130, "600 K": 149, "900 K": 157}, "gap_of_these_bands_eV": 0.33}, "structure": {"cell": {"a": 7.268, "c": 21.449}, "sites": [["Ge", "6c", 0, 0, 0.056], ["Sb", "6c", 0, 0, 0.3337], ["Te", "18f", 0.0023, 0.342, 0.9079]], "relaxed_in": "r²SCAN+rVV10", "starting_structure": "a guess, made by putting other elements into another crystal's structure, and relaxing or resizing it with learned potentials"}, "ground_state": {"method": "r²SCAN+rVV10", "program": "dft", "energy_above_hull_meV_per_atom": 0, "magnetic_order": "none"}, "notes_on_the_results": {"notes": ["The bands are r²SCAN's, corrected by a fit to HSE06's own levels at 34 k-points. Near the edges the fit misses a point that is left out of it by about 3 meV, on average.", "The bands have a gap of 0.33 eV, against a gap of 0.21 eV in r²SCAN with spin–orbit coupling.", "Within 0.3 eV of their top, the valence bands have maxima at the zone-boundary point k = (0, 0, 1.5) (one valley). Here k is in the reciprocal axes of the conventional cell. Valleys with a barrier of under 15 meV between them count as one. Where two bands cross, the interpolation can make the crossing look like a valley.", "The sums count the calculated bands' states within 1.2 eV of the band edges, with BoltzTraP2's limit on the Fermi function's argument (fd._FD_XMAX) set to 60. For the second set, our script finds the mean squared velocity at each energy in bins of 0.005 meV, on up to eight randomly shifted k-meshes.", "BoltzTraP2 interpolated the bands from 238 k-points that symmetry leaves distinct, and misses further points near the edges by about 1 meV. As a check, the sums were repeated with those further points in the interpolation, with other random shifts. That changes the given tables of Seebeck coefficients and conductivities by 1% or less, with a coefficient's size taken as at least 86 μV/K and at most 500.", "The undoped crystal's own electrons and holes change the coefficient by 10 μV/K or more up to 10¹⁸ per cm³ at 600 K and up to 10¹⁹ at 900 K, and the second set's often at heavier doping and lower temperature too. Those values, of which some even have their sign reversed, hang on the gap, and on giving electrons and holes the same relaxation time.", "The remaining notes are on the crystal's structure and ground state.", "An estimate puts this formula's other structure higher. It rests on a stored DFT result in the DFT code's r²SCAN+D4, shifted by a fit to the scale of the DFT code's r²SCAN+rVV10. Only the shift depends on a structure that a learned potential relaxed."]}, "run_times": {"this_property": ["r²SCAN single point, 2 runs (10 atoms): 8 s (32 k-points) and 15 s (5×5×5 k-mesh) on 4 vCPUs (AMD EPYC).", "r²SCAN single point with band energies (10 atoms, 81 k-points, bands at 90 k-points): 10 s on 16 vCPUs (AMD EPYC).", "r²SCAN single point with band energies, 5 runs (10 atoms, 81 k-points): from 11 s (bands at 14 k-points) to 21 s (bands at 30 k-points) on 4 vCPUs (AMD EPYC), summing to 84 s.", "r²SCAN+SOC single point with band energies, 8 runs (10 atoms, 4×4×4 k-mesh): from 12 s (bands at 4 k-points) to 41 s (bands at 68 k-points) on 16 vCPUs (AMD EPYC), summing to 3.3 min.", "Gaussian-process model of a hybrid's correction to the bands, 3 runs: 1 s each on 4 vCPUs (AMD EPYC), summing to 3 s.", "HSE06+SOC single point with band energies, 3 runs (10 atoms, 16 k-points, light settings): from 1.8 min to 2.2 min (both of those: bands at 9 k-points) on 32 vCPUs (AMD EPYC), summing to 5.9 min.", "BoltzTraP2, band interpolation and Boltzmann transport, 2 runs (10 atoms, 5 bands): 19 s (270 irreducible k-points) and 20 s (238 irreducible k-points) on 4 vCPUs (AMD EPYC).", "BoltzTraP2, band interpolation and search for valleys (10 atoms, 5 bands, 238 irreducible k-points): 7 s on 4 vCPUs (AMD EPYC).", "Together these used 4.3 vCPU-hours."]}}